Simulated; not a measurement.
{"property": "segregation of a dopant, solute or vacancy to a planar fault", "host": "ZnS", "host_structure": "zinc-blende", "fault": "intrinsic stacking fault on (1 1 1)", "guest": "O on a site of S, neutral", "series": ["Guests on sites of S at the intrinsic stacking fault on (1 1 1) in zinc-blende ZnS"], "definition": "A segregation energy is that of the cell with the guest at a site, less that with it at the reference, 12.1 Å from the fault's middle. A negative one means that the fault binds the guest. The record is for this charge alone, which needn't be the stable one.", "method": "r²SCAN, with plane waves and PAW, in a fixed periodic cell of 192 sites, in which the faults lie 25 Å apart and the guest 13.2 Å from its images. The learned potential PET-MAD, which knows no charge, relaxed 24 starts, with the guest or its neighbours pushed off each site. r²SCAN relaxed every atom, from each ideal site, shaken and without symmetry. The plane waves faded out smoothly about a cutoff of 540 eV, with Gaussian smearing of 0.01 eV, and energies are taken to zero width. The k-mesh was 2×2×1, shifted off Γ. The DFT code's search for lower electronic states ran on each final structure, and included magnetic ones. HSE06 and PBEsol repeated the main sites as single points on r²SCAN's structures, at 510 and 510 eV. The structures were scaled by 0.994 for PBEsol, which brings the pure host to that functional's own volume. There is no spin–orbit coupling, and no vibration or temperature. Neighbours are listed out to 2.85 Å, or to 1.22 times the nearest one's distance if that is more.", "known_errors": "No segregation energy has been checked against a measurement. Wider or longer cells moved ten guests' energies by 0.003 eV (3%) on average, and at most by 0.019. A search with about three times the starts, and harder shakes, changed one of 32 cases drawn at random by over 0.01 eV: an interstitial H, by 0.08. None of those guests had a lone pair.", "segregation_energy_on_the_site_nearest_the_fault's_middle_eV": {"r2SCAN": 0.002, "HSE06": -0.006, "PBEsol": 0.004}, "agreement": "Every method is within 0.01 of zero.", "lowest_site_near_the_fault": {"height_ang": 2.73, "segregation_energy_eV": {"r2SCAN": -0.005, "HSE06": -0.012, "PBEsol": -0.004}}, "sites": [{"height_ang": -0.39, "segregation_energy_eV": {"r2SCAN": 0.002, "HSE06": -0.006, "PBEsol": 0.004}, "r2SCAN": {"without_the_guest": {"stacking": "hexagonal", "neighbours_ang": "4 Zn at 2.337", "bader_charge_e": -0.98}, "neighbours_ang": "4 Zn at 2.053", "move_off_the_site_ang": 0.01, "bader_charge_e": -1.27, "gap_on_a_mesh_that_misses_the_band_edges_eV": 3.02}}, {"height_ang": 2.73, "segregation_energy_eV": {"r2SCAN": -0.005, "HSE06": -0.012, "PBEsol": -0.004}, "r2SCAN": {"without_the_guest": {"stacking": "hexagonal", "neighbours_ang": "4 Zn at 2.335", "bader_charge_e": -0.97}, "neighbours_ang": "4 Zn at 2.052", "move_off_the_site_ang": 0.01, "bader_charge_e": -1.27, "gap_on_a_mesh_that_misses_the_band_edges_eV": 3.03}}, {"height_ang": -3.51, "segregation_energy_eV": {"r2SCAN": 0.008}, "r2SCAN": {"without_the_guest": {"stacking": "cubic", "neighbours_ang": "4 Zn at 2.336", "bader_charge_e": -0.97}, "neighbours_ang": "4 Zn at 2.053", "move_off_the_site_ang": 0.01, "bader_charge_e": -1.27, "gap_on_a_mesh_that_misses_the_band_edges_eV": 2.98}}, {"height_ang": 5.84, "segregation_energy_eV": {"r2SCAN": 0.003}, "r2SCAN": {"without_the_guest": {"stacking": "cubic", "neighbours_ang": "4 Zn at 2.334", "bader_charge_e": -0.97}, "neighbours_ang": "4 Zn at 2.052", "move_off_the_site_ang": 0.0, "bader_charge_e": -1.27, "gap_on_a_mesh_that_misses_the_band_edges_eV": 2.99}}, {"height_ang": -9.74, "segregation_energy_eV": {"r2SCAN": 0.0}, "r2SCAN": {"without_the_guest": {"stacking": "cubic", "neighbours_ang": "4 Zn at 2.334", "bader_charge_e": -0.97}, "neighbours_ang": "4 Zn at 2.051", "move_off_the_site_ang": 0.0, "bader_charge_e": -1.27, "gap_on_a_mesh_that_misses_the_band_edges_eV": 2.96}}, {"height_ang": 12.07, "role": "the reference", "stands_at_eV": 0.0, "r2SCAN": {"without_the_guest": {"stacking": "cubic", "neighbours_ang": "4 Zn at 2.334", "bader_charge_e": -0.97}, "neighbours_ang": "4 Zn at 2.052", "move_off_the_site_ang": 0.0, "bader_charge_e": -1.27, "gap_on_a_mesh_that_misses_the_band_edges_eV": 2.96}}], "change_in_the_fault's_energy_for_each_percent_of_those_sites_mJ_per_m2": {"about": "It's an estimate for dilute guests spread at random, with no segregation. One part sums the energies on the 4 atomic planes of S nearest the fault, and is uncertain by about 0.3, from the reference alone. The other is from the fault's own stress, as each per cent changes the lattice by −0.161%, taken as alike along all axes.", "r2SCAN": -0.3, "its_parts": {"from_the_sites": 0.1, "from_the_lattice": -0.4}}, "relaxation_volume_at_the_reference_from_the_cell's_pressure_r2SCAN_ang3": -18.9, "clean_fault_r2SCAN": {"energy_mJ_per_m2": 12.4, "expansion_along_the_normal_ang": 0.019, "volume_for_each_site_ang3": 19.59}, "perfect_crystal_r2SCAN": {"space_group": "F-43m (216)", "unstrained_cell_to_which_the_indices_refer": {"a_ang": 5.39, "b_ang": 5.39, "c_ang": 5.39, "alpha": 90.0, "beta": 90.0, "gamma": 90.0}, "bulk_modulus_at_fixed_shape_and_sites_GPa": 79, "unstrained_gap_eV": 2.71}, "structures_r2SCAN": {"about": "The atoms are those nearest the guest, in Å from it, with z along the fault's normal.", "cell_ang": [[11.435, -6.602, 0.0], [0.0, 13.203, 0.0], [0.0, 0.0, 24.915]], "at_a_height_of_-0.39_ang": ["O 0.000 0.000 0.000", "Zn 0.000 0.000 -2.051", "Zn 1.678 0.969 0.681", "Zn 0.000 -1.938 0.681", "Zn -1.678 0.969 0.681", "S 1.862 1.075 -3.046", "S 0.000 -2.151 -3.045", "S -1.863 1.075 -3.045", "S 1.865 1.077 3.044", "S 0.000 -2.154 3.044", "S -1.865 1.077 3.044", "S 1.861 3.235 -0.004", "S 3.732 -0.006 -0.004", "S -1.871 -3.229 -0.004", "S 1.871 -3.229 -0.004", "S -3.732 -0.006 -0.004", "S -1.861 3.235 -0.004", "Zn 0.000 0.000 3.928"], "at_the_reference": ["O 0.000 0.000 0.000", "Zn 0.000 0.000 -2.049", "Zn 1.677 -0.968 0.680", "Zn -1.677 -0.968 0.680", "Zn 0.000 1.937 0.680", "S -1.864 -1.076 3.035", "S 0.000 2.152 3.035", "S 1.864 -1.076 3.035", "S 1.861 1.075 -3.038", "S 0.000 -2.149 -3.038", "S -1.862 1.075 -3.038", "S 1.867 3.233 0.002", "S 3.733 0.000 0.002", "S -1.866 -3.233 0.002", "S 1.866 -3.233 0.002", "S -3.733 0.000 0.002", "S -1.867 3.233 0.002"]}, "run_times": ["r²SCAN relaxation of the perfect crystal, in the DFT code (2 atoms): 7 s on 8 vCPUs (AMD EPYC).", "r²SCAN relaxation of a fault, with single points of it and of the perfect crystal, in the DFT code (16 atoms): 29 s on 16 vCPUs (AMD EPYC).", "a search of a guest's sites and forms on the learned potential PET-MAD (192 atoms): 59 s on 16 vCPUs (Intel Xeon).", "r²SCAN runs of the wide cell without a guest, in the DFT code, 2 runs (192 atoms): 44 to 81 s each on 16 vCPUs (AMD EPYC, AMD EPYC 9755).", "r²SCAN relaxation and single point of a guest at one site, in the DFT code, 6 runs (192 atoms): 690 to 758 s each on 16 vCPUs (AMD EPYC 9755).", "HSE06 single points on r²SCAN's structures, in the DFT code (192 atoms): 92 s on one H100.", "PBEsol search for the perfect crystal's volume, in the DFT code (2 atoms): 4 s on 8 vCPUs (AMD EPYC).", "PBEsol single points on r²SCAN's structures, in the DFT code, 3 runs (192 atoms): 261 to 483 s each on 16 vCPUs (AMD EPYC 9755, Intel Xeon 6975P-C)."]}